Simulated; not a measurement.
{"material": "amorphous Si₈₃Al₁₇ oxide", "family": "silicate, aluminate and oxynitride glasses", "design": {"Al": 17, "Mg": 0, "Sr": 0, "La": 0, "Y": 0, "Sc": 0, "Ta": 0, "Ti": 0, "nitrogen": 0}, "nominal_atomic_percent": {"Si": 28.47, "Al": 5.83, "O": 65.69}, "method": "One small cell of this glass, which a learned potential quenched from the melt. r²SCAN in the DFT code relaxed the atoms without spin, in a cell whose volume the potential had set, and HSE06 was run on the result. A gap lies between a cell's highest filled and lowest empty levels at Γ, so tail and defect states count. The formation energy is from the elements' crystals and O₂ and N₂ molecules, with no correction. The quench is many orders of magnitude faster than any real melt's, and the glass has no hydrogen or pores, so a deposited film may be denser or lighter. This composition may crystallise or unmix when it is really melted.", "check_against_measurements": "None of these values has been checked against measurements.", "atoms_in_the_cell": {"Al": 6, "O": 53, "Si": 22}, "shows_crystalline_order": false, "formation_energy_ev_per_atom": -2.96, "r2scan_gap_ev": 4.826, "hse06_gap_ev": 5.934, "relaxation": {"converged": true, "steps": 5, "energy_change_ev": -0.067, "largest_force_left_ev_per_angstrom": 0.063}, "structure_from_the_learned_potential": {"cubic_cell_side_angstrom": 10.587, "positions_angstrom": {"Al": [[5.976, 2.094, 4.437], [0.039, 1.907, 0.878], [7.366, 2.305, 7.556], [8.038, 6.069, 1.373], [6.453, 3.872, 1.483], [4.971, 3.82, 6.151]], "O": [[2.886, 4.883, 9.777], [6.032, 8.855, 8.577], [5.405, 7.318, 3.928], [8.578, 1.082, 4.021], [10.501, 4.347, 6.382], [0.983, 0.695, 1.682], [7.609, 4.714, 0.229], [6.973, 3.759, 8.414], [7.034, 0.772, 8.202], [1.079, 3.495, 8.52], [2.681, 0.755, 3.711], [8.199, 7.663, 0.815], [9.328, 2.311, 7.691], [1.107, 3.259, 0.524], [5.821, 8.288, 1.489], [9.884, 1.254, 10.03], [0.786, 5.242, 4.017], [5.864, 7.229, 6.595], [3.201, 2.327, 9.751], [5.041, 0.525, 9.795], [3.651, 0.92, 1.364], [2.712, 9.442, 8.214], [5.612, 5.024, 5.124], [9.413, 7.813, 6.572], [1.124, 6.987, 2.037], [6.265, 5.68, 2.012], [7.261, 9.977, 10.5], [10.031, 7.548, 4.006], [1.003, 0.927, 8.053], [6.143, 0.41, 4.154], [0.435, 8.194, 8.644], [5.371, 2.802, 0.713], [2.377, 7.912, 10.436], [9.35, 4.753, 8.768], [9.393, 5.643, 2.304], [7.748, 6.595, 4.889], [8.083, 9.225, 4.896], [7.359, 6.432, 8.718], [3.948, 4.484, 7.362], [7.013, 3.015, 3.094], [3.735, 6.826, 1.889], [9.395, 10.151, 7.918], [7.791, 9.773, 2.394], [9.545, 3.387, 4.246], [6.409, 2.641, 6.093], [4.861, 6.457, 8.957], [1.566, 2.853, 4.946], [2.582, 9.211, 2.142], [0.864, 9.527, 6.399], [9.228, 2.459, 1.769], [4.237, 2.613, 4.891], [2.847, 0.826, 6.267], [2.526, 6.767, 8.01]], "Si": [[0.345, 3.942, 4.866], [2.054, 3.48, 9.845], [10.282, 8.887, 7.374], [2.436, 7.745, 1.471], [0.039, 6.347, 3.056], [6.048, 7.283, 8.213], [6.342, 10.336, 9.215], [4.35, 1.671, 0.114], [8.83, 7.793, 5.057], [6.137, 6.525, 5.158], [10.036, 0.938, 8.5], [7.776, 4.921, 9.152], [7.289, 8.938, 1.122], [10.249, 3.785, 7.854], [8.669, 2.505, 3.241], [3.565, 5.591, 8.481], [5.268, 7.02, 2.339], [2.051, 8.072, 8.862], [7.599, 10.368, 3.865], [2.784, 1.77, 4.934], [1.931, 10.479, 7.216], [2.425, 0.245, 2.182]]}}, "structure_relaxed_by_dft": {"cubic_cell_side_angstrom": 10.587, "positions_angstrom": {"Al": [[5.969, 2.07, 4.443], [0.023, 1.913, 0.872], [7.368, 2.294, 7.56], [8.065, 6.078, 1.356], [6.441, 3.878, 1.468], [4.98, 3.835, 6.157]], "O": [[2.888, 4.872, 9.785], [6.022, 8.841, 8.589], [5.424, 7.317, 3.922], [8.55, 1.091, 4.037], [10.498, 4.354, 6.382], [0.976, 0.707, 1.676], [7.629, 4.709, 0.227], [6.959, 3.746, 8.423], [7.018, 0.758, 8.193], [1.091, 3.481, 8.512], [2.664, 0.772, 3.71], [8.224, 7.672, 0.809], [9.326, 2.299, 7.678], [1.097, 3.258, 0.518], [5.835, 8.294, 1.485], [9.855, 1.259, 10.025], [0.78, 5.25, 4.026], [5.862, 7.201, 6.606], [3.196, 2.321, 9.751], [5.034, 0.517, 9.802], [3.648, 0.934, 1.372], [2.725, 9.444, 8.217], [5.636, 5.019, 5.119], [9.412, 7.821, 6.563], [1.129, 6.996, 2.048], [6.277, 5.689, 1.993], [7.272, 9.987, 10.491], [10.023, 7.554, 3.994], [1.007, 0.894, 8.09], [6.117, 0.391, 4.135], [0.446, 8.201, 8.632], [5.358, 2.812, 0.704], [2.368, 7.926, 10.443], [9.356, 4.731, 8.77], [9.405, 5.631, 2.299], [7.754, 6.607, 4.894], [8.075, 9.23, 4.887], [7.371, 6.422, 8.712], [3.965, 4.501, 7.366], [7.001, 3.012, 3.09], [3.738, 6.839, 1.886], [9.396, 10.138, 7.921], [7.8, 9.786, 2.385], [9.542, 3.384, 4.248], [6.414, 2.638, 6.089], [4.878, 6.437, 8.977], [1.559, 2.859, 4.947], [2.583, 9.225, 2.146], [0.873, 9.537, 6.402], [9.208, 2.462, 1.771], [4.238, 2.614, 4.897], [2.842, 0.844, 6.278], [2.54, 6.768, 8.025]], "Si": [[0.337, 3.947, 4.867], [2.05, 3.474, 9.852], [10.292, 8.89, 7.365], [2.435, 7.762, 1.476], [0.04, 6.353, 3.058], [6.047, 7.269, 8.218], [6.331, 10.324, 9.222], [4.337, 1.668, 0.116], [8.831, 7.806, 5.05], [6.147, 6.526, 5.157], [10.032, 0.922, 8.511], [7.782, 4.909, 9.143], [7.3, 8.941, 1.115], [10.261, 3.767, 7.851], [8.66, 2.497, 3.239], [3.57, 5.591, 8.498], [5.271, 7.039, 2.332], [2.054, 8.076, 8.865], [7.587, 10.369, 3.857], [2.772, 1.771, 4.936], [1.939, 10.477, 7.223], [2.413, 0.26, 2.177]]}}, "run_times": ["a learned potential's quench at 7 K/ps in LAMMPS, 4 melts to a run, 4 runs (400 to 402 atoms): 3,629 to 4,315 s each on 4 vCPUs (AMD EPYC).", "a learned potential's quench of 6 small cells in LAMMPS (79 atoms): 252 s on 4 vCPUs (AMD EPYC).", "r²SCAN relaxation, 6 runs (79 to 81 atoms): 21 to 43 s each on 16 vCPUs (AMD EPYC, Intel Xeon).", "r²SCAN single point, 6 runs (79 to 81 atoms): 6 to 11 s each on 16 vCPUs (AMD EPYC, Intel Xeon).", "HSE06 single point, 6 runs (79 to 81 atoms): 14 to 33 s each on 16 vCPUs (AMD EPYC, Intel Xeon)."]}